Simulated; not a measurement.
{"material": "Cmcm SrSn(001) on P6₃/m Si₃N₄(10-10)", "family": "metals on semiconductors and insulators", "design": {"substrate": "Si3N4", "film": "SrSn", "fit": 1}, "method": "One abrupt interface between two stoichiometric slabs in vacuum, at 0 K, with the film strained to the substrate. Indices are on the axes of each space group's standard setting. Each crystal was relaxed beforehand in r²SCAN+rVV10 in VASP. The learned potential PET-MAD ranked its faces and endings, and with D3 chose the arrangement, and but for magnetic metals and some other magnets set the film's thinning and inner displacements and each slab's far face, which DFT holds as they are. r²SCAN+rVV10 in our DFT code (PAW, 480 eV, dipole correction) relaxed up to 6 Å on each side of the interface, and the same atoms of each slab alone, for up to three pairs of endings. The values are those of the pair with the highest work of separation less the cost of its two cuts, which is the potential's less what the bare slabs gain in DFT. Band edges are those of the unstrained bulk crystals in HSE06, plus any spin–orbit shift from r²SCAN in VASP, lined up by the atoms' potentials in each slab's middle, and followed to the interface along any field there.", "check_against_measurements": {"summary": "The barriers were compared with published measurements on 249 pairs, whatever face was measured and with a pair's two barriers related by its measured gap, and were 0.45 eV off for electrons and 0.53 for holes (root mean square), with the largest misses on wide gaps. Their differences between two substrates under one metal beat predicting none, though for electrons only narrowly without the gaps of over 5 eV, but those between two metals on one substrate didn't: they were 0.44 eV off against 0.38, though 70% of those measured at 0.2 eV or more had the right sign. The works were compared with those of 62 pairs, mostly from liquid drops on ceramics or glass and then raised by 28% (the median by which the solid metals' calculated surface energies exceed their liquids' measured surface tensions), and were 0.76 J/m² too high on average, most of all on nitrides, SiC and diamond, and their differences were worse than predicting none (1.04 against 0.54 J/m²). The dipole is unchecked. Where two metals' barriers were calculated to differ by 0.65 eV or more, the measured difference was typically a third of that, so a ranking of metals is the calculation's, and may not hold in real contacts. The 25 electron barriers that were calculated at 0.6 eV or less, with 1.5 eV or more for holes, were 0.5 eV too low on average. About a fifth of the library was added after this comparison: most of its magnets, ordered alloys and semimetals, every crystal of over 24 atoms, and those with Pr, Nd or a noble gas. Eleven electron barriers with those metals, seven of them Cr's, were then 0.77 eV off, or 0.43 without Cr on BN, which was 2.2 eV too low. Three more were stopped unfinished.", "properties": {"electron barrier": {"bar": "missed, with an error in a change of substrate of 0.63 eV, against a bar of 0.40 and 1.31 for predicting no change", "least_change_taken_as_resolved": "0.65 eV"}, "hole barrier": {"bar": "missed, with an error in a change of substrate of 0.80 eV, against a bar of 0.40 and 1.71 for predicting no change", "least_change_taken_as_resolved": "0.8 eV"}}, "failed": {"a barrier's change between two metals on one substrate": "an error of 0.44 eV, against a bar of 0.40 and 0.38 for predicting no change", "work of separation": "an error in a change of 1.04 J/m², against a bar of 0.45 and 0.54 for predicting no change"}}, "known_limit": "Against measurements of liquid metals on crystals with a gap, this method's works of separation did worse than predicting no change. They are those of ideal, clean faces, and can be many times the measured ones, above all on diamond, SiC and nitrides.", "warnings": ["Nothing tests how far the two crystals would react in time, or whether this interface could be grown. Other faces, endings or oxygen contents can give very different values."], "caution": "Some of these results are doubtful; see the notes after them.", "substrate": {"formula": "Si3N4", "space_group": "P6_3/m", "lattice_lengths_A": [7.597, 7.597, 2.903], "face": "(10-10)", "cells_in_the_ending": 1, "outer_planes_before_relaxing": "Si, N₃ at 0.6 Å, Si at 1.1 Å, Si at 1.5 Å", "on_the_relaxed_bare_face": "each element's outermost atom lies at a depth of 0.0 Å for N and 0.1 Å for Si", "hse06_gap_eV": 5.79, "r2scan_rvv10_gap_without_spin_orbit_coupling_eV": 4.97, "spin_orbit_coupling_included": false, "bare_ionisation_energy_eV": 7.58, "bare_electron_affinity_eV": 1.79}, "film": {"formula": "SrSn", "space_group": "Cmcm", "lattice_lengths_A": [5.071, 12.067, 4.5], "face": "(001)", "cells_in_the_ending": 1, "outer_planes_before_relaxing": "SrSn, SrSn at 2.2 Å", "on_the_relaxed_bare_face": "each element's outermost atom lies at a depth of 0.0 Å for Sr and 0.1 Å for Sn", "note": "The lattice lengths are the unstrained crystal's, and the bare levels the strained film's.", "bare_work_function_eV": 3.41}, "fit": "3 cells of SrSn(001) on 4 of Si₃N₄(10-10), with [3-10] along [1-216], in 88.2 Å² and 204 atoms; the film is strained by −0.1% and −3.8% in the plane and +1.6% along its normal", "values": {"electron_barrier_eV": 3.41, "hole_barrier_eV": 2.38, "work_of_separation_J_per_m2": 1.63, "shortest_distance_across_A": 2.12, "interface_dipole_eV": -1.79}, "standard_errors": {}, "definitions": {"electron_barrier_eV": "The substrate's conduction edge less the Fermi level.", "hole_barrier_eV": "The Fermi level less the substrate's valence edge.", "work_of_separation_J_per_m2": "The energy to part the interface into two relaxed slabs, with the film still strained.", "shortest_distance_across_A": "The shortest distance between an atom of the substrate and one of the film.", "interface_dipole_eV": "How far joining raises the film's levels against the substrate's, from where a common vacuum level puts them."}, "search": ["the learned potential PET-MAD, with D3's dispersion, relaxed 32 placings, and has a work of separation of 1.78 J/m² for this one", "Si₃N₄ ends, before relaxing and in one cell of its face, in Si, N₃ at 0.6 Å, Si at 1.1 Å, Si at 1.5 Å", "SrSn ends, before relaxing and in one cell of its face, in SrSn, SrSn at 2.2 Å"], "other_endings": [], "bonding": "shortest distance across 2.12 Å (Sn–N, the film's atom first); contacts within 1.17 times their covalent radii and 0.7 Å of both atoms' shortest: Sn–N 1.1 per nm² at 2.12 Å, Sr–N 6.8 per nm² at 2.42–3.00 Å, Sn–Si 4.5 per nm² at 2.63–2.79 Å, Sr–Si 3.4 per nm² at 3.13–3.56 Å", "structure": {"cell_A": [[5.805, 7.597, 0.0], [-5.805, 7.597, 0.0], [0.0, 0.0, 46.08]], "symbols": "Si N N N Si Si N N Si Si N N N Si Si N N N Si Si N N Si Si N N N Si Si N N N Si Si N N Si Si N N N Si Si N N N Si Si N N Si Si N N N Si Si N N N Si Si N N Si Si N N N Si Si N N N Si Si N N Si Si N N N Si Si N N N Si Si N N Si Si N N N Si Si N N N Si Si N N Si Si N N N Si Si N N N Si Si N N Si Si N N N Si Si N N N Si Si N N Si Si N N N Si Si N N N Si Si N N Si Si N N N Si Si N N N Si Si N N Si Si N N N Si Sr Sn Sr Sn Sr Sn Sr Sn Sr Sn Sr Sn Sr Sn Sr Sn Sr Sn Sr Sn Sr Sn Sr Sn Sr Sn Sr Sn Sr Sn Sr Sn Sr Sn Sr Sn", "substrate_atoms": 168, "positions_from_the_learned_potential_A": [[3.63, 7.37, 7.29], [-0.72, 11.39, 7.11], [-0.73, 14.16, 7.22], [-2.18, 8.99, 7.41], [-0.73, 9.93, 7.81], [-0.73, 12.61, 8.18], [3.63, 5.27, 9.14], [-0.73, 9.95, 9.57], [-2.18, 10.01, 10.51], [3.63, 5.4, 10.87], [-0.73, 13.83, 11.31], [-2.18, 8.61, 11.53], [-2.18, 11.4, 11.54], [-0.73, 7.81, 12.02], [-2.18, 11.18, 13.26], [5.08, 7.6, 13.74], [-0.73, 10.37, 13.76], [3.63, 5.17, 13.96], [-0.73, 13.6, 14.41], [-0.73, 8.97, 14.78], [-2.18, 9.0, 15.73], [-0.73, 13.79, 16.13], [3.63, 6.22, 17.08], [-2.18, 9.19, 17.45], [-0.73, 10.03, 17.9], [3.63, 4.82, 18.1], [-2.18, 7.6, 18.12], [-0.73, 11.61, 18.6], [3.63, 7.38, 19.84], [-0.72, 11.41, 20.32], [-0.72, 14.18, 20.36], [-2.17, 8.98, 20.49], [-0.73, 9.81, 20.94], [-0.73, 12.77, 21.38], [3.64, 5.21, 22.34], [-0.75, 9.98, 22.65], [-2.18, 9.99, 23.63], [3.64, 5.14, 24.09], [-0.75, 13.62, 24.7], [-2.15, 8.44, 24.6], [-2.15, 11.21, 24.77], [-0.65, 7.63, 24.96], [0.72, 7.37, 7.29], [2.18, 3.79, 7.11], [2.18, 6.57, 7.22], [0.73, 1.39, 7.41], [-3.63, 9.93, 7.81], [2.18, 5.01, 8.18], [0.73, 5.27, 9.14], [-3.63, 9.95, 9.57], [0.73, 2.41, 10.51], [0.72, 5.4, 10.87], [2.18, 6.23, 11.31], [0.73, 1.01, 11.53], [0.73, 3.8, 11.54], [-3.63, 7.81, 12.02], [0.73, 3.58, 13.26], [2.18, 7.6, 13.74], [-3.63, 10.37, 13.76], [0.73, 5.17, 13.96], [2.18, 6.0, 14.41], [-3.63, 8.97, 14.78], [0.73, 1.41, 15.73], [2.18, 6.19, 16.13], [0.73, 6.22, 17.08], [0.73, 1.59, 17.45], [-3.63, 10.03, 17.9], [0.73, 4.82, 18.1], [-5.08, 7.6, 18.12], [2.18, 4.01, 18.6], [0.73, 7.38, 19.84], [2.18, 3.81, 20.31], [2.18, 6.58, 20.36], [0.73, 1.38, 20.51], [-3.62, 9.81, 20.94], [2.19, 5.18, 21.38], [0.73, 5.21, 22.32], [-3.59, 9.97, 22.65], [0.74, 2.38, 23.57], [0.75, 5.12, 24.05], [2.2, 5.98, 24.57], [-5.04, 8.35, 24.21], [0.71, 3.6, 24.7], [-3.67, 7.68, 24.99], [-5.08, 7.37, 7.29], [2.18, 11.39, 7.11], [-3.63, 6.57, 7.22], [0.73, 8.99, 7.41], [2.18, 9.93, 7.81], [-3.63, 5.01, 8.18], [0.73, 12.87, 9.14], [2.18, 9.95, 9.57], [0.73, 10.01, 10.51], [0.72, 13.0, 10.87], [-3.63, 6.23, 11.31], [0.73, 8.61, 11.53], [0.73, 11.4, 11.54], [2.18, 7.81, 12.02], [0.73, 11.18, 13.26], [-3.63, 7.6, 13.74], [2.18, 10.37, 13.76], [0.73, 12.77, 13.96], [-3.63, 6.0, 14.41], [2.18, 8.97, 14.78], [0.73, 9.0, 15.73], [-3.63, 6.19, 16.13], [0.73, 13.82, 17.08], [0.73, 9.19, 17.45], [2.18, 10.03, 17.9], [0.73, 12.42, 18.1], [0.73, 7.6, 18.12], [2.18, 11.61, 18.6], [-5.08, 7.38, 19.84], [2.17, 11.41, 20.32], [-3.63, 6.58, 20.37], [0.73, 8.98, 20.51], [2.19, 9.81, 20.94], [-3.64, 5.18, 21.39], [0.71, 12.79, 22.37], [2.2, 9.99, 22.66], [0.72, 9.95, 23.54], [0.7, 12.79, 24.12], [-3.63, 6.0, 24.64], [0.73, 8.36, 24.23], [0.72, 11.18, 24.73], [2.15, 7.64, 24.9], [-2.18, 7.37, 7.29], [-0.72, 3.79, 7.11], [-0.73, 6.57, 7.22], [3.63, 8.99, 7.41], [-0.73, 2.33, 7.81], [-0.73, 5.01, 8.18], [-2.18, 5.27, 9.14], [-0.73, 2.35, 9.57], [3.63, 10.01, 10.51], [-2.18, 5.4, 10.87], [-0.73, 6.23, 11.31], [3.63, 8.61, 11.53], [-2.18, 3.8, 11.54], [5.08, 7.81, 12.02], [-2.18, 3.58, 13.26], [-0.73, 7.6, 13.74], [-0.73, 2.78, 13.76], [-2.18, 5.17, 13.96], [-0.73, 6.0, 14.41], [-0.73, 1.38, 14.78], [3.63, 9.0, 15.73], [-0.73, 6.19, 16.13], [-2.18, 6.22, 17.08], [3.63, 9.19, 17.45], [-0.73, 2.43, 17.9], [-2.18, 4.82, 18.1], [3.63, 7.6, 18.12], [-0.73, 4.01, 18.6], [-2.18, 7.38, 19.84], [-0.73, 3.81, 20.32], [-0.73, 6.58, 20.36], [3.63, 8.98, 20.5], [-0.73, 2.21, 20.95], [-0.72, 5.18, 21.37], [-2.18, 5.2, 22.35], [-0.75, 2.39, 22.67], [3.63, 9.96, 23.63], [-2.2, 5.17, 24.08], [-0.73, 5.95, 24.63], [3.63, 8.43, 24.51], [-2.24, 3.61, 24.79], [5.15, 7.74, 24.96], [1.57, 3.89, 38.97], [-0.79, 11.47, 38.91], [4.22, 6.41, 36.61], [0.88, 6.42, 36.58], [1.6, 3.9, 34.26], [-0.88, 11.46, 34.25], [4.26, 6.38, 31.95], [0.95, 6.46, 31.94], [1.59, 3.74, 29.89], [-0.92, 11.54, 29.59], [3.9, 6.31, 27.43], [0.74, 7.9, 27.18], [-4.24, 6.42, 38.97], [-0.79, 6.41, 38.91], [-1.58, 8.94, 36.61], [0.88, 1.36, 36.58], [-4.21, 6.44, 34.26], [-0.88, 6.39, 34.25], [-1.53, 8.92, 31.87], [0.95, 1.26, 31.99], [-4.1, 6.21, 29.46], [-0.66, 6.39, 29.47], [-1.96, 9.92, 26.84], [0.68, 0.91, 27.2], [1.57, 8.95, 38.97], [-0.79, 1.34, 38.91], [-1.58, 3.88, 36.61], [0.88, 11.49, 36.58], [1.6, 8.97, 34.26], [-0.88, 1.33, 34.25], [-1.51, 3.91, 31.96], [0.9, 11.57, 31.96], [1.66, 9.25, 29.8], [-0.85, 1.25, 29.71], [-0.61, 3.99, 26.69], [1.91, 10.97, 26.44]], "relaxed_positions_A": [[3.63, 7.37, 7.29], [-0.72, 11.39, 7.11], [-0.73, 14.16, 7.22], [-2.18, 8.99, 7.41], [-0.73, 9.93, 7.81], [-0.73, 12.61, 8.18], [3.63, 5.27, 9.14], [-0.73, 9.95, 9.57], [-2.18, 10.01, 10.51], [3.63, 5.4, 10.87], [-0.73, 13.83, 11.31], [-2.18, 8.61, 11.53], [-2.18, 11.4, 11.54], [-0.73, 7.81, 12.02], [-2.18, 11.18, 13.26], [5.08, 7.6, 13.74], [-0.73, 10.37, 13.76], [3.63, 5.17, 13.96], [-0.73, 13.6, 14.41], [-0.73, 8.97, 14.78], [-2.18, 9.0, 15.73], [-0.73, 13.79, 16.13], [3.63, 6.22, 17.08], [-2.18, 9.19, 17.45], [-0.73, 10.03, 17.9], [3.63, 4.82, 18.1], [-2.18, 7.6, 18.12], [-0.73, 11.61, 18.6], [3.63, 7.38, 19.84], [-0.72, 11.42, 20.32], [-0.72, 14.18, 20.36], [-2.17, 8.98, 20.48], [-0.73, 9.81, 20.94], [-0.73, 12.78, 21.39], [3.64, 5.22, 22.35], [-0.74, 9.98, 22.65], [-2.17, 9.99, 23.63], [3.64, 5.16, 24.1], [-0.74, 13.63, 24.72], [-2.15, 8.45, 24.62], [-2.15, 11.22, 24.75], [-0.63, 7.64, 25.0], [0.72, 7.37, 7.29], [2.18, 3.79, 7.11], [2.18, 6.57, 7.22], [0.73, 1.39, 7.41], [-3.63, 9.93, 7.81], [2.18, 5.01, 8.18], [0.73, 5.27, 9.14], [-3.63, 9.95, 9.57], [0.73, 2.41, 10.51], [0.72, 5.4, 10.87], [2.18, 6.23, 11.31], [0.73, 1.01, 11.53], [0.73, 3.8, 11.54], [-3.63, 7.81, 12.02], [0.73, 3.58, 13.26], [2.18, 7.6, 13.74], [-3.63, 10.37, 13.76], [0.73, 5.17, 13.96], [2.18, 6.0, 14.41], [-3.63, 8.97, 14.78], [0.73, 1.41, 15.73], [2.18, 6.19, 16.13], [0.73, 6.22, 17.08], [0.73, 1.59, 17.45], [-3.63, 10.03, 17.9], [0.73, 4.82, 18.1], [-5.08, 7.6, 18.12], [2.18, 4.01, 18.6], [0.73, 7.38, 19.84], [2.18, 3.82, 20.32], [2.18, 6.58, 20.35], [0.72, 1.39, 20.5], [-3.62, 9.81, 20.95], [2.19, 5.19, 21.38], [0.73, 5.22, 22.33], [-3.6, 9.96, 22.65], [0.74, 2.38, 23.58], [0.75, 5.13, 24.08], [2.2, 5.99, 24.6], [-5.05, 8.36, 24.24], [0.71, 3.6, 24.71], [-3.67, 7.68, 25.02], [-5.08, 7.37, 7.29], [2.18, 11.39, 7.11], [-3.63, 6.57, 7.22], [0.73, 8.99, 7.41], [2.18, 9.93, 7.81], [-3.63, 5.01, 8.18], [0.73, 12.87, 9.14], [2.18, 9.95, 9.57], [0.73, 10.01, 10.51], [0.72, 13.0, 10.87], [-3.63, 6.23, 11.31], [0.73, 8.61, 11.53], [0.73, 11.4, 11.54], [2.18, 7.81, 12.02], [0.73, 11.18, 13.26], [-3.63, 7.6, 13.74], [2.18, 10.37, 13.76], [0.73, 12.77, 13.96], [-3.63, 6.0, 14.41], [2.18, 8.97, 14.78], [0.73, 9.0, 15.73], [-3.63, 6.19, 16.13], [0.73, 13.82, 17.08], [0.73, 9.19, 17.45], [2.18, 10.03, 17.9], [0.73, 12.42, 18.1], [0.73, 7.6, 18.12], [2.18, 11.61, 18.6], [-5.08, 7.38, 19.84], [2.17, 11.42, 20.32], [-3.63, 6.58, 20.37], [0.73, 8.98, 20.5], [2.18, 9.81, 20.95], [-3.64, 5.18, 21.4], [0.71, 12.8, 22.38], [2.2, 9.99, 22.66], [0.72, 9.95, 23.56], [0.7, 12.79, 24.14], [-3.63, 6.01, 24.64], [0.73, 8.36, 24.21], [0.71, 11.19, 24.75], [2.13, 7.66, 24.95], [-2.18, 7.37, 7.29], [-0.72, 3.79, 7.11], [-0.73, 6.57, 7.22], [3.63, 8.99, 7.41], [-0.73, 2.33, 7.81], [-0.73, 5.01, 8.18], [-2.18, 5.27, 9.14], [-0.73, 2.35, 9.57], [3.63, 10.01, 10.51], [-2.18, 5.4, 10.87], [-0.73, 6.23, 11.31], [3.63, 8.61, 11.53], [-2.18, 3.8, 11.54], [5.08, 7.81, 12.02], [-2.18, 3.58, 13.26], [-0.73, 7.6, 13.74], [-0.73, 2.78, 13.76], [-2.18, 5.17, 13.96], [-0.73, 6.0, 14.41], [-0.73, 1.38, 14.78], [3.63, 9.0, 15.73], [-0.73, 6.19, 16.13], [-2.18, 6.22, 17.08], [3.63, 9.19, 17.45], [-0.73, 2.43, 17.9], [-2.18, 4.82, 18.1], [3.63, 7.6, 18.12], [-0.73, 4.01, 18.6], [-2.18, 7.38, 19.84], [-0.73, 3.81, 20.32], [-0.73, 6.58, 20.36], [3.63, 8.98, 20.49], [-0.73, 2.21, 20.96], [-0.72, 5.18, 21.38], [-2.18, 5.21, 22.36], [-0.75, 2.38, 22.67], [3.63, 9.97, 23.64], [-2.2, 5.17, 24.1], [-0.73, 5.96, 24.65], [3.63, 8.43, 24.53], [-2.25, 3.62, 24.79], [5.15, 7.75, 25.01], [1.54, 3.82, 38.98], [-0.82, 11.4, 38.92], [4.2, 6.34, 36.61], [0.85, 6.35, 36.59], [1.57, 3.83, 34.26], [-0.91, 11.39, 34.26], [4.24, 6.31, 31.98], [0.92, 6.36, 31.9], [1.57, 3.63, 29.87], [-0.9, 11.44, 29.56], [3.89, 6.29, 27.47], [0.75, 7.95, 27.22], [-4.26, 6.35, 38.98], [-0.82, 6.34, 38.92], [-1.61, 8.87, 36.61], [0.85, 1.29, 36.59], [-4.23, 6.37, 34.26], [-0.91, 6.32, 34.26], [-1.53, 8.84, 31.88], [0.93, 1.17, 31.97], [-4.1, 6.16, 29.48], [-0.59, 6.26, 29.39], [-1.97, 9.96, 26.81], [0.71, 0.92, 27.26], [1.54, 8.88, 38.98], [-0.82, 1.28, 38.92], [-1.61, 3.81, 36.61], [0.85, 11.42, 36.59], [1.57, 8.9, 34.26], [-0.91, 1.26, 34.26], [-1.52, 3.82, 32.01], [0.88, 11.51, 31.95], [1.67, 9.18, 29.87], [-0.89, 1.17, 29.7], [-0.66, 3.93, 26.69], [1.78, 11.0, 26.56]], "largest_force_eV_per_A": 0.04}, "notes_on_the_results": {"warnings": ["Alone, the slab of Si₃N₄ has states deep in its gap, as a face that isn't fully reconstructed does. Its bare levels, the dipole and the work may therefore be far from a real surface's, and so may the line-up where the crystals hardly bond.", "The joined cell has rearranged, moving an atom of Sn in SrSn by 1.6 Å, and another search could end elsewhere."]}, "run_times": ["structure search with the learned potential PET-MAD and D3 (204 atoms): 577 s on 16 vCPUs (AMD EPYC).", "r²SCAN+rVV10 potentials and edges of a bulk crystal in our DFT code (14 atoms): 7 s on 16 vCPUs (AMD EPYC).", "HSE06 band edges of a bulk crystal in our DFT code (14 atoms): 12 s on 16 vCPUs (AMD EPYC).", "r²SCAN+rVV10 relaxation of a slab in our DFT code, 3 runs (36 to 204 atoms): 52 to 282 s each on 16 vCPUs (AMD EPYC, Intel Xeon).", "r²SCAN+rVV10 single point of a slab in our DFT code, 3 runs (36 to 204 atoms): 63 to 373 s each on 16 vCPUs (Intel Xeon)."]}